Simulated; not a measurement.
{"formula": "Pt4Au", "space_group": "R-3m", "property": "orbital make-up of the electronic states", "method": {"name": "r²SCAN, with Löwdin's projections of the states", "program": "our DFT code", "known_error": "In our tests on 61 crystals, our DFT code and VASP agreed within 0.05 eV on a centre and 1 point on a share nine times in ten, but another choice of orbitals often changes a share by 10 to 60% of itself, and typically moves a centre by 0.1 eV, or by 0.3 for an early metal's d and 0.7 for a metal's p."}, "notes": ["Our DFT code projects the states on free atoms' orbitals, made orthogonal by Löwdin's method, and our own script averages over energy, so counts and shares are approximate.", "A shell's centre is the mean energy of the middle 80% of its filled states, over all its element's atoms, and its marks are the means around their 10% and 90% points. Its count includes its share of the bonds, so a formally empty shell has one too.", "Energies are from the Fermi level, and states are counted down to −12 eV. A shell may have gaps between its marks, so its centre is a mean and needn't be a level. Weight in a distant band can pull a mark far out, and the centre too.", "Densities of states are of both spins, and are converged to about 5%, except beside narrow peaks and in dips. Those at the Fermi level are averaged over about 0.1 eV, so beside a steep edge they take in its tail.", "The rest of the states lies in shells that aren't named, such as most elements' outer s, or in no orbital, as between the atoms. Most metals' empty p shells aren't projected on, so their neighbours' counts and shares take in part of that weight.", "These states are calculated without spin–orbit coupling, which would split Au 5d and Pt 5d."], "values": {"filled_shells": {"Pt 5d": {"electrons_per_atom": 9.0, "centre_eV": -3.22, "lower_mark_eV": -6.0, "upper_mark_eV": -0.6}, "Au 5d": {"electrons_per_atom": 9.7, "centre_eV": -4.31, "lower_mark_eV": -6.5, "upper_mark_eV": -1.7}}, "states_at_the_fermi_level_per_eV_per_atom": 1.47, "mean_states_per_eV_per_atom_in_ranges_from_the_fermi_level": {"−1.5 to 0 eV": 1.31, "−0.3 to 0 eV": 1.57, "0 to 0.3 eV": 1.15, "0 to 1.5 eV": 0.48}, "shares_at_the_fermi_level_percent": {"Pt 5d": 92, "Au 5d": 3, "the rest": 4}, "states_at_the_fermi_level_per_eV_per_atom_of_its_element": {"Pt 5d": 1.7, "Au 5d": 0.24}}, "structure": {"cell": {"a": 2.795, "c": 34.812}, "sites": [["Pt", "6c", 0, 0, 0.1993], ["Pt", "6c", 0, 0, 0.4018], ["Au", "3a", 0, 0, 0]], "relaxed_in": "r²SCAN", "starting_structure": "a guess, made by putting other elements into another crystal's structure, and relaxing or resizing it with learned potentials"}, "ground_state": {"method": "r²SCAN", "program": "our DFT code", "energy_above_hull_meV_per_atom": 25, "magnetic_order": "none"}, "notes_on_the_results": {"notes": ["Within 1.5 eV of the Fermi level the density of states, per eV and atom and averaged over about 0.1 eV, is highest (1.62) at −0.05 eV. Within 1.5 eV of the Fermi level it is lowest (0.27) at +1.45 eV."]}, "run_times": {"this_property": ["Our DFT code, r²SCAN single point with density of states (5 atoms, 15×15×15 k-mesh, 27×27×27 k-mesh for the density of states): 37 s on 16 vCPUs (AMD EPYC)."]}}